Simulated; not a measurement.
{"property": "local vibrational modes of a defect", "host": "monoclinic HfO₂", "formula": "HfO2", "defect": "Ca on a site of Hf paired with S on a site of O", "symbol": "Ca_Hf–S_O", "charge": "+4", "space_group_of_the_host": "P2_1/c", "series": ["Local modes of S on a site of O paired with another defect, in monoclinic HfO₂", "Local modes of Ca_Hf–S_O in monoclinic HfO₂, by charge", "Local modes of Ca_Hf–S_O(+4) across hosts"], "method": "Every value is calculated by DFT, and not measured, in the plane-wave PAW program VASP 6.6.1, and is in the meta-GGA r²SCAN unless it's under another method's name. The cell has 96 sites, on the lattice of r²SCAN in our DFT code, with one mean-value k-point, a cutoff of 500 eV and the PAW files Ca_sv_GW, Hf_sv_GW, O_GW_new and S_GW. Its charge has a uniform background, and its forces no correction for that. Each run began with a rough one in PBEsol, from neutral atoms, whose mismatch in charge can set off a BRMIX warning there. The form and spin that it starts from were the lowest at this charge in HSE06, in a search of many sites, shapes and spins in our DFT code, on an earlier build, in which this charge is stable for some Fermi levels. That leaves out states whose carrier spreads into the host's bands. Such a search misses a lower form in about 4% of cases. r²SCAN relaxed that start, and moved the light atom (S#1) by ±0.02 Å along three axes. The other force constants began as the perfect supercell's in r²SCAN, with guessed springs for new bonds. Those that a local mode needs were then calculated, by further moves along it, until at least 95% of it lay along calculated moves. That analysis is by our own code. To compare methods, the screened hybrid HSE06 and the GGAs PBEsol and RPBE were each set to relax the defect in that cell, and to move it there along the highest of those modes, up to three (only the highest of a degenerate set), allowing for a small change in their shape. All keep that one lattice. Each method's own would change its values. There is no dispersion term, spin–orbit coupling, temperature or zero-point expansion of the lattice.", "lab_check": "For modes of heavier atoms, r²SCAN passed a check against 45 measured lines in semiconductors, with none in an oxide. It found no mode for one. Its harmonic values of the rest were 2.0% off on average and 9% at worst, and its changes between defects in one host were 8% off, with the right sign in 269 of the 270 that were over 3%. HSE06 was about 2% off, and PBEsol and RPBE 3 to 4% too low. Over both H and heavier atoms, 45 isotope shifts were 4.6% off. Most of the measured lines were read in abstracts, reviews and tables, and no mode in a gap of the host's bands was among them.", "known_error": "In 95 defects in oxides, nitrides and other crystals with wide gaps, a cell of about twice this size changed local modes by 0.5% on average and 2.6% at most, but for one that relaxed otherwise. A 2×2×2 k-mesh changed those of about 120 defects by 0.2% on average and 3% at most. Harder PAW files at 950 eV changed 115 defects' modes by 0.5% on average and 7% at most. Moving every atom changed three defects' by at most 0.2%. A mode near a band's edge can count as local in one cell and not in another, and one can be missed if it's weakly localised, above all in a gap, or if it lies mostly on a displaced neighbour. Under 1,000 cm⁻¹ HSE06's values, which come from its forces, are now and then rough. ", "definitions": "A local mode here lies outside the perfect crystal's phonon bands (over 1% above their top, or in a gap and 2.5% clear of them), and has at least 30% of its kinetic energy on the light atoms and their neighbours. The defect's other atoms may have modes of their own, which are given apart, and only where they were calculated and lie over 2% above the bands. The point group is that of the atoms within about 3 Å of the defect, to 0.05 Å. Modes that it makes degenerate are given as one, at their mean, since the cell's shape and its k-points can split them, and can lower the point group too. Wavenumbers are harmonic unless they're called anharmonic, and are for each element's commonest isotope. Whether a mode shows in infrared absorption or Raman scattering isn't calculated. A light atom's force constants and own wavenumbers are with every other atom held, along its three principal axes, and aren't lines of a spectrum. Its quartiles are those of the wavenumbers among which its kinetic energy along that axis is shared once all atoms move. Inside the host's bands these are rough, since they rest mostly on the perfect crystal's force constants, and are no sharp lines. A small v is a vacancy.", "notes": ["In the search r²SCAN preferred a somewhat different structure, so in r²SCAN this one may be metastable."], "structure_in_r²SCAN": {"shape": "One S lies between the sites, with 3 O at 1.55 to 1.57 Å, 3 Hf at 2.63 to 2.99 Å and 1 Ca at 2.76 Å. One Ca lies 0.40 Å from a 7-fold site of Hf, with 6 O at 2.09 to 2.38 Å and 1 S at 2.76 Å. A 3-fold site of O is empty, 2.92 Å from the S and 2.13 Å from the Ca. Those two atoms are 2.76 Å apart. Of the host's other atoms, these have drawn apart: O–Hf from 2.16 to 3.12 Å and Hf–O from 2.14 to 2.82 Å.", "point_group": "C1", "atoms_Å": {"S#1": "0.000 0.000 0.000", "O#2": "0.012 0.303 1.519", "O#3": "0.426 1.321 -0.728", "O#4": "-1.547 0.189 -0.201", "Hf#5": "1.884 -0.551 -1.756", "Hf#6": "-1.862 -1.076 1.613", "Ca#7": "1.481 2.006 1.180", "Hf#8": "-1.333 2.234 -1.478", "O#9": "-2.276 3.005 0.102"}, "largest_force_left_eV/Å": 0.009}, "electrons_in_r²SCAN": {"net_spin_μB": 0, "least_gap_within_one_spin_at_the_k_point_eV": 4.2, "energies_of_other_net_spins_above_it_unrelaxed_eV": {"2 μB": 4.08}}, "top_of_the_host's_phonon_bands_in_r²SCAN": "820 cm⁻¹, from the force constants of a perfect cell of 144 sites. Those lack the long-range field of the longest longitudinal optical waves, which may lie higher, or in a gap. Without that field a gap among the optical bands can also close, and a mode in it then isn't listed.", "local_modes": [{"r²SCAN_wavenumber_cm⁻¹": 919, "degeneracy": 1, "lies": "12% above the host's phonon bands", "motion": "It mainly stretches O#2–S#1.", "shares_of_its_kinetic_energy": {"O#2": 0.53, "S#1": 0.34, "O#4": 0.06, "O#3": 0.02}, "moves_for_a_longest_of_1": {"S#1": "0.19 0.00 -0.54", "O#2": "0.10 0.19 0.98", "O#3": "-0.04 -0.14 0.13", "O#4": "-0.34 -0.02 -0.03", "O#9": "-0.03 0.01 0.05"}, "changes_of_bonds_with_those_moves": {"S#1–O#2": 1.53, "S#1–O#3": -0.49, "S#1–O#4": 0.45, "S#1–Hf#5": -0.51, "S#1–Hf#6": 0.47, "S#1–Ca#7": 0.13, "S#1–Hf#8": -0.19}, "isotopes_in_r²SCAN": [{"change": "³⁴S in place of ³²S at S#1", "wavenumber_cm⁻¹": 910, "shift_cm⁻¹": -9.1}, {"change": "¹⁸O in place of ¹⁶O at O#2", "wavenumber_cm⁻¹": 894, "shift_cm⁻¹": -24.4}], "by_method_cm⁻¹": {"r²SCAN": 919, "HSE06": 973, "PBEsol": 869, "RPBE": 866}, "methods'_range_as_%_of_their_mean": 11.8}, {"r²SCAN_wavenumber_cm⁻¹": 876, "degeneracy": 1, "lies": "7% above the host's phonon bands", "shares_of_its_kinetic_energy": {"O#3": 0.41, "S#1": 0.23, "O#4": 0.22}, "moves_for_a_longest_of_1": {"S#1": "0.22 -0.43 0.20", "O#2": "0.03 0.07 0.13", "O#3": "0.15 0.88 -0.44", "O#4": "-0.70 0.07 -0.17", "O#9": "0.06 -0.09 -0.13"}, "changes_of_bonds_with_those_moves": {"S#1–O#3": 1.39, "S#1–O#4": 1.02, "S#1–Hf#5": -0.12, "S#1–Hf#6": -0.15, "S#1–Ca#7": 0.12, "S#1–Hf#8": 0.54}, "isotopes_in_r²SCAN": [{"change": "³⁴S in place of ³²S at S#1", "wavenumber_cm⁻¹": 870, "shift_cm⁻¹": -6.0}], "by_method_cm⁻¹": {"r²SCAN": 876, "HSE06": 936, "PBEsol": 827, "RPBE": 820}, "methods'_range_as_%_of_their_mean": 13.4}, {"r²SCAN_wavenumber_cm⁻¹": 850, "degeneracy": 1, "lies": "4% above the host's phonon bands, but so near them that the longest longitudinal optical waves, which the cell lacks, may reach it", "shares_of_its_kinetic_energy": {"S#1": 0.32, "O#4": 0.27, "O#3": 0.14, "O#2": 0.08}, "moves_for_a_longest_of_1": {"S#1": "0.64 0.40 0.17", "O#2": "-0.10 -0.21 -0.48", "O#3": "-0.17 -0.65 0.27", "O#4": "-0.98 -0.04 -0.18", "Ca#7": "-0.04 -0.05 -0.04", "O#9": "-0.05 -0.05 0.04"}, "changes_of_bonds_with_those_moves": {"S#1–O#2": -0.76, "S#1–O#3": -1.16, "S#1–O#4": 1.59, "S#1–Hf#5": -0.26, "S#1–Hf#6": 0.52, "S#1–Ca#7": -0.78}, "isotopes_in_r²SCAN": [{"change": "³⁴S in place of ³²S at S#1", "wavenumber_cm⁻¹": 842, "shift_cm⁻¹": -7.8}], "by_method_cm⁻¹": {"r²SCAN": 850, "HSE06": 911, "PBEsol": 802, "RPBE": 798}, "methods'_range_as_%_of_their_mean": 13.4}], "light_atoms_in_r²SCAN": [{"atom": "S#1", "neighbours_Å": {"O#2": 1.549, "O#3": 1.567, "O#4": 1.571, "Hf#5": 2.634, "Hf#6": 2.689, "Ca#7": 2.759, "Hf#8": 2.992}, "principal_axes": [{"axis": "-0.52 -0.14 0.84", "force_constant_eV/Å²": 49.3, "own_wavenumber_cm⁻¹": 647, "quartiles_cm⁻¹": [290, 620, 920]}, {"axis": "-0.83 -0.13 -0.54", "force_constant_eV/Å²": 39.6, "own_wavenumber_cm⁻¹": 580, "quartiles_cm⁻¹": [260, 380, 850]}, {"axis": "-0.19 0.98 0.05", "force_constant_eV/Å²": 34.9, "own_wavenumber_cm⁻¹": 545, "quartiles_cm⁻¹": [220, 460, 660]}]}], "bonds_by_method_Å": {"mean from S#1 to O#2, O#3 and O#4": {"r²SCAN": 1.562, "HSE06": 1.544, "PBEsol": 1.584, "RPBE": 1.592}}, "host_crystal": {"primitive_cell_Å": ["5.1136 0.0000 -0.0068", "0.0000 5.1816 0.0000", "-0.8647 0.0000 5.2237"], "supercell_matrices": {"96 sites": [[0, 0, -2], [2, 0, 1], [-1, -2, 0]]}}, "run_times": ["r²SCAN relaxation, force constants and local modes, in VASP, in the small cell (96 atoms): 8,867 s on 16 vCPUs (AMD EPYC).", "HSE06 relaxation and displacements, in VASP, in the small cell (96 atoms): 7,388 s on 32 vCPUs (AMD EPYC).", "PBEsol relaxation and displacements, in VASP, in the small cell (96 atoms): 3,842 s on 16 vCPUs (Intel Xeon).", "RPBE relaxation and displacements, in VASP, in the small cell (96 atoms): 2,712 s on 16 vCPUs (AMD EPYC).", "r²SCAN single point at another spin, in VASP, in the small cell (96 atoms): 253 s on 32 vCPUs (AMD EPYC)."]}